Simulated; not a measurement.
{"formula": "K8Sb2Po", "space_group": "Immm", "property": "orbital make-up of the electronic states", "method": {"name": "r²SCAN+rVV10, with Löwdin's projections of the states", "program": "our DFT code", "known_error": "In our tests on 61 crystals, our DFT code and VASP agreed within 0.05 eV on a centre and 1 point on a share nine times in ten, but another choice of orbitals often changes a share by 10 to 60% of itself, and typically moves a centre by 0.1 eV, or by 0.3 for an early metal's d and 0.7 for a metal's p."}, "notes": ["Our DFT code projects the states on free atoms' orbitals, made orthogonal by Löwdin's method, and our own script averages over energy, so counts and shares are approximate.", "A shell's centre is the mean energy of the middle 80% of its filled states, over all its element's atoms, and its marks are the means around their 10% and 90% points. Its count includes its share of the bonds, so a formally empty shell has one too.", "Energies are from the valence-band top, and states are counted down to −17 eV. A shell may have gaps between its marks, so its centre is a mean and needn't be a level. Weight in a distant band can pull a mark far out, and the centre too.", "The shares of the highest filled and the lowest empty state are means over any states that are degenerate with them. Those within 0.3 eV can differ, since a flatter band nearby can outweigh that state.", "These states are calculated without spin–orbit coupling, which would split Po 6p and Sb 5p.", "The remaining notes are on the crystal's structure and ground state.", "Rough estimates, from structures that learned potentials relaxed, put some other structures of this formula higher, and DFT didn't calculate them.", "Nearly all the compounds of Po from which the hull is built are copies of like elements' compounds, so a missing competing phase is likelier than usual.", "Without spin–orbit coupling, a narrow gap in r²SCAN+rVV10 of a compound of Sb, Te, Hg or Tl can be too wide as well as too narrow."], "caution": "Some of these results are doubtful; see the notes after them.", "values": {"filled_shells": {"K 3p": {"electrons_per_atom": 6.0, "centre_eV": -14.91, "lower_mark_eV": -15.5, "upper_mark_eV": -14.5}, "Sb 5s": {"electrons_per_atom": 1.8, "centre_eV": -7.26, "lower_mark_eV": -7.3, "upper_mark_eV": -7.2}, "Sb 5p": {"electrons_per_atom": 4.8, "centre_eV": -0.37, "lower_mark_eV": -0.8, "upper_mark_eV": -0.1}, "Po 6p": {"electrons_per_atom": 5.3, "centre_eV": -1.91, "lower_mark_eV": -2.1, "upper_mark_eV": -1.4}}, "shares_within_0.3_eV_of_the_valence_band_top_percent": {"Sb 5p": 89, "Po 6p": 1, "the rest": 10}, "shares_within_0.3_eV_of_the_conduction_band_bottom_percent": {"Sb 5s": 14, "Sb 5p": 11, "Po 6p": 1, "the rest": 74}, "shares_of_the_highest_filled_state_percent": {"Sb 5p": 94, "the rest": 6}, "shares_of_the_lowest_empty_state_percent": {"Sb 5s": 17, "Sb 5p": 2, "the rest": 81}}, "structure": {"cell": {"a": 5.871, "b": 8.445, "c": 17.678}, "sites": [["K", "4g", 0, 0.286, 0], ["K", "4i", 0, 0, 0.1777], ["K", "8l", 0, 0.2317, 0.3437], ["Sb", "4j", 0.5, 0, 0.3196], ["Po", "2b", 0, 0.5, 0.5]], "relaxed_in": "r²SCAN+rVV10", "starting_structure": "a guess, made by putting other elements into another crystal's structure, with its cell estimated from like compounds, by learned potentials and a fit to DFT's volumes"}, "ground_state": {"method": "r²SCAN+rVV10", "program": "our DFT code", "energy_above_hull_meV_per_atom": 0, "magnetic_order": "none"}, "notes_on_the_results": {"notes": ["The highest energy at which K 3p holds most of the states is −14.50 eV, and the next band begins 2.20 eV above that.", "The rest of the states lies in shells that aren't named, such as most elements' outer s, or in no orbital, as between the atoms. At the conduction-band bottom it is so large that the named shells are a poor description. Most metals' empty p shells aren't projected on, so their neighbours' counts and shares take in part of that weight."]}, "run_times": {"this_property": ["Our DFT code, r²SCAN+rVV10 single point with density of states (11 atoms, 6×6×6 k-mesh, 10×10×10 k-mesh for the density of states): 28 s on 16 vCPUs (AMD EPYC)."]}}